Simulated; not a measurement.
{"series": "The (100) films of Cu (fcc), with Cl on the upper face", "what_changes": "the thickness", "about": "These values are gathered from the members' own records, and the series may have further members that aren't given here. A pair of members is compared in the methods that have both. The methods disagree on it if two put it in opposite orders, each by more than any stated margin, and it's otherwise too close to tell if one is within that margin. Signs are counted likewise. A percentage is null where the mean size is within the margin. Agreement between methods doesn't show that they're right.", "quantities": [{"quantity": "the ballistic conductance per area along [011], in 1/(fΩ m²)", "methods_and_checks": ["Plane-wave DFT in VASP, for perfect, free-standing cuts through the crystal, relaxed in r²SCAN, and scaled to each other method's lattice. The cover has one atom in every 2 repeats of the bare film, or 7.8 per nm². It's perfectly ordered, so it changes the bands but scatters nothing. Its atoms lie 3.6 Å apart, in rows that are 3.6 Å apart and run at 45° to [011] and 0° to [001]. Sizes are nominal. The ballistic conductance counts the open channels at 300 K, and isn't a resistivity. It hasn't been checked against measurements."], "members": [{"member": "0.72 nm, of Cu8Cl", "r²SCAN": 0.799, "PBEsol": 0.814, "RPBE": 0.716}, {"member": "1.07 nm, of Cu12Cl", "r²SCAN": 0.668, "PBEsol": 0.67, "RPBE": 0.661}], "agreement": {"margin": 0.04, "all methods": {"on_each_member's_sign": {"agree": 2, "disagree": 0}, "on_each_pair's_order": {"agree": 1, "disagree": 0}}, "PBEsol against r²SCAN": {"on_each_member's_sign": {"agree": 2, "disagree": 0}, "on_each_pair's_order": {"agree": 1, "disagree": 0}, "mean_difference": 0.0085, "mean_absolute_difference_as_percent_of_the_mean_size": 1.2, "mean_absolute_difference_in_changes_between_members_as_percent_of_their_mean_size": 9.9}, "RPBE against r²SCAN": {"on_each_member's_sign": {"agree": 2, "disagree": 0}, "on_each_pair's_order": {"agree": 1, "disagree": 0}, "mean_difference": -0.045, "mean_absolute_difference_as_percent_of_the_mean_size": 6.1, "mean_absolute_difference_in_changes_between_members_as_percent_of_their_mean_size": 58.0}}}, {"quantity": "the ballistic conductance per area along [001], in 1/(fΩ m²)", "methods_and_checks": ["Plane-wave DFT in VASP, for perfect, free-standing cuts through the crystal, relaxed in r²SCAN, and scaled to each other method's lattice. The cover has one atom in every 2 repeats of the bare film, or 7.8 per nm². It's perfectly ordered, so it changes the bands but scatters nothing. Its atoms lie 3.6 Å apart, in rows that are 3.6 Å apart and run at 45° to [011] and 0° to [001]. Sizes are nominal. The ballistic conductance counts the open channels at 300 K, and isn't a resistivity. It hasn't been checked against measurements."], "members": [{"member": "0.72 nm, of Cu8Cl", "r²SCAN": 0.749, "PBEsol": 0.761, "RPBE": 0.678}, {"member": "1.07 nm, of Cu12Cl", "r²SCAN": 0.648, "PBEsol": 0.65, "RPBE": 0.634}], "agreement": {"margin": 0.03, "all methods": {"on_each_member's_sign": {"agree": 2, "disagree": 0}, "on_each_pair's_order": {"agree": 1, "disagree": 0}}, "PBEsol against r²SCAN": {"on_each_member's_sign": {"agree": 2, "disagree": 0}, "on_each_pair's_order": {"agree": 1, "disagree": 0}, "mean_difference": 0.007, "mean_absolute_difference_as_percent_of_the_mean_size": 1.0, "mean_absolute_difference_in_changes_between_members_as_percent_of_their_mean_size": 9.9}, "RPBE against r²SCAN": {"on_each_member's_sign": {"agree": 2, "disagree": 0}, "on_each_pair's_order": {"agree": 1, "disagree": 0}, "mean_difference": -0.0425, "mean_absolute_difference_as_percent_of_the_mean_size": 6.1, "mean_absolute_difference_in_changes_between_members_as_percent_of_their_mean_size": 56.4}}}, {"quantity": "the adsorption energy over half a molecule, in eV", "methods_and_checks": ["Plane-wave DFT in VASP, for perfect, free-standing cuts through the crystal, relaxed in r²SCAN, and scaled to each other method's lattice. The cover has one atom in every 2 repeats of the bare film, or 7.8 per nm². It's perfectly ordered, so it changes the bands but scatters nothing. Its atoms lie 3.6 Å apart, in rows that are 3.6 Å apart and run at 45° to [011] and 0° to [001]. Sizes are nominal. The ballistic conductance counts the open channels at 300 K, and isn't a resistivity. It hasn't been checked against measurements."], "members": [{"member": "0.72 nm, of Cu8Cl", "r²SCAN": -2.26, "PBEsol": -2.11, "RPBE": -1.65}, {"member": "1.07 nm, of Cu12Cl", "r²SCAN": -2.23, "PBEsol": -2.08, "RPBE": -1.62}], "agreement": {"margin": 0.03, "all methods": {"on_each_member's_sign": {"agree": 2, "disagree": 0}, "on_each_pair's_order": {"agree": 0, "disagree": 0, "too_close_to_tell": 1}}, "PBEsol against r²SCAN": {"on_each_member's_sign": {"agree": 2, "disagree": 0}, "on_each_pair's_order": {"agree": 0, "disagree": 0, "too_close_to_tell": 1}, "mean_difference": 0.15, "mean_absolute_difference_as_percent_of_the_mean_size": 6.7, "mean_absolute_difference_in_changes_between_members_as_percent_of_their_mean_size": null}, "RPBE against r²SCAN": {"on_each_member's_sign": {"agree": 2, "disagree": 0}, "on_each_pair's_order": {"agree": 0, "disagree": 0, "too_close_to_tell": 1}, "mean_difference": 0.61, "mean_absolute_difference_as_percent_of_the_mean_size": 27.2, "mean_absolute_difference_in_changes_between_members_as_percent_of_their_mean_size": null}}}]}